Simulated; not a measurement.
{"formula": "Li4Ra3As4", "space_group": "Immm", "property": "effective masses", "method": {"name": "r²SCAN+rVV10 without spin–orbit coupling or phonons, as the bare bands' conductivity masses, averaged over each edge's carriers at 300 K", "program": "The DFT code and BoltzTraP2 26.3.1"}, "notes": ["A carrier's mass is the harmonic mean over directions.", "The distance to the next band is the least at one k-point, among the states within 0.1 eV of the edge.", "Coordinates of k are in the reciprocal axes of the conventional cell.", "The remaining notes are on the crystal's structure and ground state.", "Nearly all the compounds of Ra from which the hull is built are copies of like elements' compounds, so a missing competing phase is likelier than usual."], "caution": "Some of these results are doubtful; see the notes after them.", "values": {"electron_mass_mₑ": 0.42, "electron_masses_by_direction_mₑ": {"along b": 0.19, "along a": 0.52, "along c": 12}, "electron_density_of_states_mass_mₑ": 1.0, "effective_density_of_conduction_states_at_300_K_per_cm3": 2.6e+19, "conduction_bottom_at": "near k = (0, 0.5, 0)", "distance_to_the_next_conduction_band_eV": 1.1, "hole_mass_mₑ": 0.48, "hole_masses_by_direction_mₑ": {"along b": 0.32, "along a": 0.33, "along c": 7.5}, "hole_density_of_states_mass_mₑ": 1.3, "effective_density_of_valence_states_at_300_K_per_cm3": 3.6e+19, "valence_top_at": "zone-boundary point k = (0, 0, 1)", "distance_to_the_next_valence_band_eV": 0.06}, "structure": {"cell": {"a": 4.808, "b": 7.289, "c": 16.117}, "sites": [["Li", "8l", 0, 0.306, 0.3206], ["Ra", "2a", 0, 0, 0], ["Ra", "4j", 0.5, 0, 0.3689], ["As", "4h", 0, 0.1714, 0.5], ["As", "4i", 0, 0, 0.2129]], "relaxed_in": "r²SCAN+rVV10", "starting_structure": "a guess, made by putting other elements into another crystal's structure, with its cell estimated from like compounds, by learned potentials and a fit to DFT's volumes"}, "ground_state": {"method": "r²SCAN+rVV10", "program": "dft", "energy_above_hull_meV_per_atom": 11, "magnetic_order": "none"}, "notes_on_the_results": {"notes": ["The gap of these bands, 0.36 eV, is well under HSE06's with spin–orbit coupling, 0.65, so a light band's mass is probably too light.", "The remaining notes are on the crystal's structure and ground state.", "In r²SCAN+rVV10, a gap as narrow as this crystal's is often half the real one, or less."], "on_the_method": {"known_error": "These bands' gap is far from HSE06's, which our tests don't cover, and a light band's mass can then be off by a factor of two or more."}}, "run_times": {"this_property": ["r²SCAN+rVV10 single point with band energies, 6 runs (11 atoms, 96 k-points): from 14 s (bands at 40 k-points) to 43 s (bands at 320 k-points) on 16 vCPUs (Intel Xeon), summing to 3.2 min.", "r²SCAN+rVV10 single point with band energies (11 atoms, 96 k-points, bands at 1 k-point): 42 s on 4 vCPUs (Intel Xeon).", "BoltzTraP2, band interpolation and Boltzmann transport (11 atoms, 4 bands, 675 irreducible k-points): 18 s on 4 vCPUs (AMD EPYC).", "Together these used 56 vCPU-minutes."]}}